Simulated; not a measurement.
{"formula": "Fe3Rh4Cu", "space_group": "R-3m", "property": "magnetic ground state among collinear orders", "method": {"name": "r²SCAN", "program": "dft", "known_error": "On metals of V to Ni other than oxides and halides in our tests, it told rightly whether a magnet has a net moment or is an antiferromagnet in 82 of 96, made strong magnets' net moments 14% too large on average, and gave moments to 13 of 22 that have no magnetic order. Its competing phases and elements may have used any of our builds. Put on one zero, their energies agreed within 0.13 meV per atom in nine of ten, but about one magnetic run in fifty ended in another state."}, "notes": ["The moments are spins alone, and a site's is that within a sphere whose radius is about 0.4 of its atom's shortest bond.", "A label such as Fe1 counts that element's sites, in the structure's order.", "Moments that are too large can reverse the polarisation's sign, as they do in iron.", "In our tests r²SCAN made most magnetic metals' net moments too large, a few by over half. A weak moment can be several times too large, and even a large one may not be real."], "caution": "Some of these results are doubtful; see the notes after them.", "values": {"magnetic_order": "ferromagnetic", "kind_of_order_is_decided_in_this_method": true, "net_moment_μB_per_formula_unit": 13.71, "magnetisation_T": 1.51, "site_moments_μB": {"Fe1": 3.45, "Fe2": 3.39, "Rh1": 0.91, "Rh2": 1.02, "Cu": 0.06}, "spin_polarisation_at_fermi_level_percent": -45, "list_of_orders": [{"order": "parallel spins", "energy_meV_per_magnetic_atom": 0}, {"order": "spins opposed in none of the Fe1–Fe2 pairs at 3.02 Å and all of the Fe2–Fe2 pairs at 4.10 Å", "energy_meV_per_magnetic_atom": 100}, {"order": "spins opposed in 1/6 of the Fe1–Fe2 pairs at 3.02 Å and 1/3 of the Fe2–Fe2 pairs at 4.10 Å", "energy_meV_per_magnetic_atom": 135}, {"order": "spins opposed in all of the Fe1–Fe2 pairs at 3.02 Å and none of the Fe2–Fe2 pairs at 4.10 Å", "energy_meV_per_magnetic_atom": 162}]}, "structure": {"cell": {"a": 4.211, "c": 20.648}, "sites": [["Fe", "3a", 0, 0, 0], ["Fe", "6c", 0, 0, 0.2468], ["Rh", "6c", 0, 0, 0.1226], ["Rh", "6c", 0, 0, 0.3731], ["Cu", "3b", 0, 0, 0.5]], "relaxed_in": "r²SCAN", "starting_structure": "a guess, made by putting other elements into another crystal's structure, and relaxing or resizing it with learned potentials"}, "ground_state": {"method": "r²SCAN", "program": "dft", "energy_above_hull_meV_per_atom": 0}, "notes_on_the_results": {"notes": ["By their coarse meshes of k-points, the list's energies can be several meV off.", "The polarisation is averaged over about 0.1 eV, and is negative since it favours the minority spin.", "This is the lowest state found from 13 collinear starts. The list's distances and energies, per Fe, are from rougher runs with fewer k-points, on the structure relaxed from parallel spins. With the two compared states relaxed and with the full k-points, the best other state lies 92 meV per Fe higher. The list leaves out further states, from +136 up.", "The ground state leaves out spin–orbit coupling, which is strong on Rh, and can change or remove the moments, and with them the order and any gap."]}}